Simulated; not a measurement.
{"subject": "Segregation of Pd to the Σ5 (210)[001] symmetric tilt boundary of Mo (bcc)", "series": ["Guests at the Σ5 (210)[001] symmetric tilt boundary of Mo (bcc), in which the guest changes", "Pd at the grain boundaries of Mo (bcc), in which the boundary changes", "Pd at the Σ5 (210)[001] symmetric tilt boundary of bcc metals, in which the host changes"], "method": "Plane-wave PAW r²SCAN, at a cutoff of 450 eV, with no spin–orbit coupling, zero-point energy or entropy. The periodic cell has 146 sites and one guest for every 0.89 nm² of the boundary, 7.0 Å from its images. Its size is fixed, and its second boundary, whose atoms are held, is 13.1 Å away. The learned potential PET-MAD proposed forms at the boundary from 38 starts. r²SCAN relaxed 7 of those forms, mostly the likeliest to be lowest. The perfect crystal, in a cell of 128 sites, was searched likewise. The starts had the guest both on sites and in holes, and an atom that it replaces goes to the perfect crystal. A guest beside a vacancy wasn't tried, and a large one may lie lower there. Relaxations ran to 0.015 eV/Å, looser than the program's default, on 4 k-points with a Gaussian smearing of 0.25 eV. Each energy is a single point on 24 k-points, at a smearing of 0.15 eV, with a search for lower electronic states, extrapolated to no smearing. In those the program solves a few k-points and interpolates to the rest, which isn't its default, and the search's trials take a coarser mesh. The other cells' meshes are about as dense. The other methods are such single points on r²SCAN's lowest structures, scaled to their own volume of Mo: PBEsol (360 eV, lengths × 0.9932) and RPBE (360 eV, lengths × 1.008). Neighbours are an element's atoms up to 1.25 times as far as its nearest. A segregation energy is a form's energy less that of the guest's lowest form in the perfect crystal, so a negative one means that the boundary binds it. Whether the guest would dissolve or precipitate isn't tested.", "known_errors": "In our tests on 14 cases in metals, twice the area moved the lowest segregation energy by 0.04 eV on average (6% of the mean size, and at most 0.20 eV), and the change in the work of separation by 0.05 eV on average (5% of the mean size, and at most 0.39 eV). Harder searches on other potentials found a form over 0.05 eV lower, in the bulk or at the boundary, in none of 40 random cases, and on the faces in 1 of 40.", "lab_check": "This sort missed its lab check, of segregation energies in metals. Differences between guests' enthalpies in one metal were off by 0.43 eV, or 139% of their measured size. The median of three of our higher-energy boundaries stood for a polycrystal. Ours is the lowest site's energy at 0 K, while a measurement is made hot, and averages over many sites.", "clean_boundary": {"method": "r²SCAN", "crystal": "bcc", "sigma": 5, "disorientation_deg": 36.87, "energy_J_m2": 2.16, "excess_volume_A": 0.24, "work_of_separation_J_m2": 4.6, "roomiest_hole_radius_A": 2.07, "roomiest_hole_radius_in_the_bulk_A": 1.76, "repeat_in_coincidence_cells": 4, "found_by": "A search of 8,089 trials on interatomic potentials, ranked by the learned PET-MAD, varied the grains' slide, the boundary's number of atoms and its repeat, at the crystal's composition. r²SCAN relaxed the lowest candidates, and this is the lowest of those that ended soundly, or the simplest that ties with it. Another form lies within 3% of its energy."}, "in_the_perfect_crystal": [{"form": "in place of Mo", "r²SCAN": {"site_without_the_guest": {"neighbours": "14 Mo at a mean 2.91 Å", "Voronoi_volume_A3": 15.6}, "guest_to_neighbours_A": {"Mo": [2.78, 2.78, 2.78, 2.78, 2.78, 2.78, 2.78, 2.78, 3.1, 3.1, 3.1, 3.1, 3.1, 3.11]}, "guest_Voronoi_volume_A3": 16.1, "largest_move_of_the_host_A": 0.05, "guest_Bader_charge_e": -0.88}}], "at_the_boundary": [{"form": "in place of Mo, 1.4 Å from the plane (the roomiest site)", "such_places_per_nm2": 2.25, "r²SCAN": {"site_without_the_guest": {"neighbours": "15 Mo at a mean 3.06 Å", "Voronoi_volume_A3": 18.1}, "guest_off_that_site_A": 0.38, "guest_to_neighbours_A": {"Mo": [2.86, 2.87, 2.89, 2.91, 2.91, 2.96, 3.0, 3.02, 3.07, 3.07, 3.1, 3.15, 3.18]}, "guest_Voronoi_volume_A3": 18.4, "largest_move_of_the_host_A": 0.15, "guest_Bader_charge_e": -0.77, "segregation_energy_eV": -1.07}}, {"form": "in place of Mo, 1.4 Å from the plane", "such_places_per_nm2": 2.25, "r²SCAN": {"site_without_the_guest": {"neighbours": "14 Mo at a mean 3.03 Å", "Voronoi_volume_A3": 17.8}, "guest_off_that_site_A": 0.42, "guest_to_neighbours_A": {"Mo": [2.86, 2.87, 2.9, 2.9, 2.92, 2.94, 3.01, 3.01, 3.07, 3.08, 3.08, 3.16, 3.17]}, "guest_Voronoi_volume_A3": 18.4, "largest_move_of_the_host_A": 0.53, "guest_Bader_charge_e": -0.77, "segregation_energy_eV": -1.04}}, {"form": "in place of Mo, 0.3 Å from the plane", "such_places_per_nm2": 2.25, "r²SCAN": {"site_without_the_guest": {"neighbours": "9 Mo at a mean 2.73 Å", "Voronoi_volume_A3": 15.8}, "guest_off_that_site_A": 0.33, "guest_to_neighbours_A": {"Mo": [2.55, 2.59, 2.6, 2.68, 2.69, 2.76, 2.76, 2.81, 2.87, 3.01]}, "guest_Voronoi_volume_A3": 15.6, "largest_move_of_the_host_A": 0.1, "guest_Bader_charge_e": -0.97, "segregation_energy_eV": -1.01}}, {"form": "in place of Mo, on the plane", "such_places_per_nm2": 2.25, "r²SCAN": {"site_without_the_guest": {"neighbours": "9 Mo at a mean 2.75 Å", "Voronoi_volume_A3": 16.4}, "guest_off_that_site_A": 0.55, "guest_to_neighbours_A": {"Mo": [2.55, 2.59, 2.6, 2.68, 2.69, 2.76, 2.76, 2.83, 2.87, 3.02]}, "guest_Voronoi_volume_A3": 15.6, "largest_move_of_the_host_A": 0.42, "guest_Bader_charge_e": -0.97, "segregation_energy_eV": -1.0}}, {"form": "in place of Mo, 1.5 Å from the plane", "such_places_per_nm2": 2.25, "r²SCAN": {"site_without_the_guest": {"neighbours": "14 Mo at a mean 3.02 Å", "Voronoi_volume_A3": 17.6}, "guest_off_that_site_A": 0.46, "guest_to_neighbours_A": {"Mo": [2.86, 2.87, 2.88, 2.89, 2.92, 2.97, 3.0, 3.02, 3.07, 3.07, 3.1, 3.15, 3.19]}, "guest_Voronoi_volume_A3": 18.4, "largest_move_of_the_host_A": 0.82, "guest_Bader_charge_e": -0.77, "segregation_energy_eV": -1.0}}, {"form": "in place of Mo, 1.0 Å from the plane", "such_places_per_nm2": 2.25, "r²SCAN": {"site_without_the_guest": {"neighbours": "11 Mo at a mean 2.83 Å", "Voronoi_volume_A3": 16.0}, "guest_to_neighbours_A": {"Mo": [2.65, 2.66, 2.66, 2.68, 2.74, 2.76, 2.81, 2.86, 3.02, 3.16, 3.16, 3.31]}, "guest_Voronoi_volume_A3": 16.2, "largest_move_of_the_host_A": 0.18, "guest_Bader_charge_e": -0.94, "segregation_energy_eV": -0.96}}, {"form": "in place of Mo, 2.5 Å from the plane (the tightest site)", "such_places_per_nm2": 2.25, "r²SCAN": {"site_without_the_guest": {"neighbours": "13 Mo at a mean 2.85 Å", "Voronoi_volume_A3": 15.2}, "guest_to_neighbours_A": {"Mo": [2.64, 2.65, 2.7, 2.71, 2.76, 2.76, 2.9, 2.9, 2.94, 3.0, 3.07, 3.07, 3.16]}, "guest_Voronoi_volume_A3": 15.7, "largest_move_of_the_host_A": 0.18, "guest_Bader_charge_e": -0.93, "segregation_energy_eV": -0.78}}], "lowest_form": {"segregation_energy_eV": {"r²SCAN": -1.07, "PBEsol": -0.99, "RPBE": -1.03}, "agreement": "The methods agree on the sign. In r²SCAN, PBEsol and RPBE the boundary binds the guest. They span 0.08 eV, or 7% of the largest."}, "cohesion": {"method": "The cell is parted at the weakest cut that was found for the clean boundary (others may be as weak) by 13 Å of vacuum, with a dipole correction, and relaxed. The change in the work of separation is the guest's energy on the faces less that in its lowest form at the boundary (Rice and Wang's measure), so a positive one strengthens it and a negative one embrittles it. This is ideal brittle parting, with no plasticity, and it matters only as far as the guest gathers there. r²SCAN relaxed 5 of the potential's forms on the faces. Some places that would also draw an added Mo atom out of the perfect crystal aren't counted for an added guest.", "lab_check": "This sort passed its lab check, of the sign of a guest's effect on cohesion in metals. Most of those measurements are loose, and the size of the change is unchecked.", "with_the_guest_in_its_lowest_form_on_or_just_under_either_face": {"form": "in place of Mo, in the outermost plane of a face", "r²SCAN": {"site_without_the_guest": {"neighbours": "5 Mo at a mean 2.64 Å"}, "guest_to_neighbours_A": {"Mo": [2.63, 2.65, 2.78, 2.8, 2.94, 3.09, 3.11]}, "largest_move_of_the_host_A": 0.13, "guest_Bader_charge_e": -0.73, "change_in_work_function_eV": 0.12, "segregation_energy_eV": -2.01}, "change_in_work_of_separation_eV_per_guest": {"r²SCAN": -0.94, "PBEsol": -0.91, "RPBE": -0.96}, "at_this_coverage": {"r²SCAN": {"J_m2": -0.17, "percent_of_the_clean_work": -3.7}}, "agreement": "The methods agree on the sign. In r²SCAN, PBEsol and RPBE it lowers the work of separation of the boundary. They span 0.05 eV, or 5% of the largest."}, "with_the_guest_left_where_that_cut_finds_it": {"form": "in place of Mo, 1.3 Å beneath the outermost plane of a face, though open to the vacuum", "r²SCAN": {"site_without_the_guest": {"neighbours": "10 Mo at a mean 2.86 Å"}, "guest_to_neighbours_A": {"Mo": [2.72, 2.73, 2.74, 2.74, 2.87, 2.87, 3.06, 3.11, 3.12, 3.13]}, "largest_move_of_the_host_A": 0.11, "guest_Bader_charge_e": -0.83, "change_in_work_function_eV": -0.07, "segregation_energy_eV": -1.24}, "change_in_work_of_separation_eV_per_guest": {"r²SCAN": -0.17, "PBEsol": -0.14, "RPBE": -0.19}, "at_this_coverage": {"r²SCAN": {"J_m2": -0.03, "percent_of_the_clean_work": -0.7}}, "agreement": "The methods agree on the sign. In r²SCAN, PBEsol and RPBE it lowers the work of this parting, which isn't the easiest. They span 0.05 eV, or 26% of the largest."}}, "structure": {"about": "The lowest form at the boundary, relaxed in r²SCAN, in Å, from the guest outwards. The boundary is normal to z.", "cell": [[12.603, 0.0, 0.0], [0.0, 7.045, 0.0], [0.0, 0.0, 26.192]], "atoms": "Pd 0.00 0.00 0.00; Mo 1.61 2.37 -0.01; Mo -1.60 2.38 0.00; Mo -1.62 -1.98 -1.33; Mo 1.26 -2.33 1.21; Mo 1.66 -1.97 -1.36; Mo -1.34 -2.32 1.25; Mo 1.60 0.10 2.54; Mo -1.61 0.11 2.55; Mo 0.00 2.27 2.07; Mo -3.04 0.10 -0.42; Mo 3.07 0.10 -0.44; Mo -1.56 0.82 -2.62; Mo 1.58 0.82 -2.63; Mo 0.01 2.98 -2.01; Mo 0.01 -1.24 -3.38; Mo -0.01 -1.94 3.51; Mo 3.11 2.29 2.05; Mo -3.11 2.29 2.05; Mo 3.74 -2.30 0.95; Mo -3.82 -2.27 0.98; Mo -3.16 2.96 -2.03; Mo -3.13 -1.25 -3.40; Mo 3.18 2.95 -2.04; Mo 3.16 -1.25 -3.42; Mo -0.01 0.83 4.77; Mo 3.10 -1.97 3.43; Mo 0.01 1.55 -4.79; Mo -3.13 -1.96 3.45; Mo -4.74 2.28 -0.02; Mo 4.75 2.27 -0.03; Mo 1.55 2.95 4.10; Mo -1.57 2.95 4.10; Mo -4.73 -1.95 -1.44; Mo 4.74 -1.95 -1.44; Mo 4.75 0.05 2.44; Mo -4.77 0.06 2.45; Mo -4.71 0.82 -2.70; Mo 4.74 0.82 -2.71; Mo -1.56 -3.40 -4.10; Mo 1.59 -3.40 -4.11; Mo -1.56 -0.56 -5.49; Mo 3.14 0.82 4.73; Mo 1.60 -0.56 -5.50; Mo -3.17 0.83 4.75; Mo 1.57 -1.26 5.49; Mo -1.59 -1.26 5.49; Mo -3.14 1.55 -4.81; Mo 3.17 1.54 -4.82; Mo -6.29 0.14 -0.49; Mo 6.27 -2.34 0.72; Mo 0.02 -2.66 -6.20; Mo 4.71 2.95 4.05; Mo -4.72 2.96 4.06; Mo -6.30 2.32 2.03; Mo -0.01 -3.40 6.22; Mo -4.71 -3.40 -4.15; Mo 4.74 -3.40 -4.17; Mo 1.56 1.54 6.88; Mo -1.59 1.54 6.88; Mo -6.30 2.95 -2.07; Mo -6.29 -1.25 -3.44; Mo -4.71 -0.56 -5.54; Mo 4.72 -1.26 5.43; Mo -4.74 -1.26 5.44; Mo 4.74 -0.56 -5.56; Mo 6.30 -1.99 3.29; Mo -1.56 2.27 -6.88; Mo 1.59 2.27 -6.89; Mo -3.13 -2.67 -6.23; Mo 3.17 -2.67 -6.25; Mo 0.02 0.13 -7.60; Mo -0.02 -0.56 7.62; Mo 3.14 -3.39 6.17; Mo -3.16 -3.39 6.19; Mo 6.29 0.81 4.68; Mo -6.29 1.54 -4.85; Mo 3.14 -0.56 7.56; Mo -3.17 -0.56 7.58; Mo -3.14 0.13 -7.62; Mo 3.18 0.13 -7.64; Mo 4.71 1.55 6.84; Mo -4.74 1.55 6.84; Mo -4.71 2.27 -6.94; Mo -1.56 -1.95 -8.33; Mo 1.60 -1.95 -8.34; Mo 4.74 2.27 -6.96; Mo 1.56 -2.67 8.30; Mo -1.59 -2.68 8.31; Mo -6.29 -2.67 -6.26; Mo -0.02 2.27 9.01; Mo 6.29 -3.39 6.13; Mo 0.01 2.97 -8.98; Mo -1.55 0.82 -9.59; Mo 3.14 2.27 8.95; Mo 1.57 0.83 -9.62; Mo -3.17 2.27 8.98; Mo -4.71 -1.95 -8.37; Mo 1.55 0.13 9.70; Mo 6.29 -0.56 7.53; Mo -1.59 0.13 9.72; Mo 4.75 -1.94 -8.41; Mo 4.71 -2.67 8.26; Mo -4.74 -2.67 8.27; Mo -6.29 0.13 -7.67; Mo -3.11 2.97 -9.00; Mo 3.15 2.96 -9.03; Mo 0.04 -1.26 -10.56; Mo -0.02 -1.94 10.46; Mo 4.71 0.13 9.65; Mo -4.74 0.13 9.67; Mo -4.66 0.84 -9.70; Mo 4.73 0.85 -9.79; Mo 3.14 -1.95 10.40; Mo -3.16 -1.95 10.42; Mo -3.16 -1.23 -10.59; Mo 6.29 2.27 8.92; Mo 3.20 -1.21 -10.64; Mo -6.28 2.96 -9.04; Mo 1.58 2.96 11.08; Mo -1.60 2.96 11.09; Mo -1.55 -3.39 -11.02; Mo 1.56 -3.43 -11.03; Mo -0.12 1.20 -11.78; Mo -0.01 0.86 11.85; Mo 3.15 0.83 11.67; Mo -3.22 0.84 11.75; Mo 6.29 -1.95 10.38; Mo -2.69 1.20 -11.94; Mo 2.36 1.11 -12.07; Mo 4.73 2.96 11.03; Mo -4.76 2.97 11.05; Mo 6.30 -1.17 -10.66; Mo -4.68 -3.43 -11.04; Mo 4.73 -3.46 -11.06; Mo 1.53 -1.21 12.69; Mo -1.57 -1.17 12.72; Mo 6.28 0.82 11.64; Mo -5.19 1.20 -12.20; Mo 4.85 1.20 -12.36; Mo 4.69 -1.26 12.61; Mo 0.00 -3.46 -13.08; Mo -4.71 -1.23 12.65; Mo 3.17 -3.43 13.08; Mo -3.19 -3.43 13.09; Mo 6.28 -3.39 13.08"}, "run_times": ["relaxations with the learned potential PET-MAD, which propose the guest's sites, 3 runs (128 to 146 atoms): 115 to 129 s each on 16 vCPUs (AMD EPYC, Intel Xeon).", "r²SCAN relaxation, 15 runs (128 to 146 atoms): 177 to 2,883 s each on 8 vCPUs (AMD EPYC, Intel Xeon).", "r²SCAN single point, with a search for lower electronic states, in the DFT code, 2 runs (128 atoms): 340 to 612 s each on 16 vCPUs (AMD EPYC, Intel Xeon).", "PBEsol stresses of the perfect crystal, for its lattice, in the DFT code (1 atoms): 5 s on 16 vCPUs (AMD EPYC).", "PBEsol single point, with a search for lower electronic states, in the DFT code, 2 runs (128 to 146 atoms): 266 to 590 s each on 16 vCPUs (Intel Xeon).", "PBEsol single point, with a search for lower electronic states, in the DFT code (128 atoms): 25 s on one H200.", "RPBE stresses of the perfect crystal, for its lattice, in the DFT code (1 atoms): 4 s on 16 vCPUs (AMD EPYC).", "RPBE single point, with a search for lower electronic states, in the DFT code, 2 runs (128 to 146 atoms): 172 to 1,262 s each on 16 vCPUs (AMD EPYC, Intel Xeon).", "RPBE single point, with a search for lower electronic states, in the DFT code (128 atoms): 15 s on one H200.", "r²SCAN single point, with a search for lower electronic states, in the DFT code (146 atoms): 43 s on one H200.", "r²SCAN single point, with a search for lower electronic states, in the DFT code, 11 runs (146 to 147 atoms): 42 to 81 s each on one H100.", "PBEsol single point, with a search for lower electronic states, in the DFT code, 4 runs (146 atoms): 34 to 63 s each on one H100.", "RPBE single point, with a search for lower electronic states, in the DFT code, 4 runs (146 atoms): 29 to 50 s each on one H100.", "r²SCAN relaxation (146 atoms): 13 s on one H200.", "r²SCAN relaxation, 6 runs (146 to 147 atoms): 15 to 23 s each on one H100."]}